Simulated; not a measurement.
{"material": "Fm-3m NiSi₂(110) on Cmc2₁ SrBi₂Ta₂O₉(100)", "family": "metals on semiconductors and insulators", "design": {"substrate": "SrBi2Ta2O9", "film": "NiSi2", "fit": 1}, "method": "One abrupt interface between two stoichiometric slabs in vacuum, at 0 K, with the film strained to the substrate. Indices are on the axes of each space group's standard setting. Each crystal was relaxed beforehand in r²SCAN+rVV10 in VASP. The learned potential PET-MAD ranked its faces and endings, and with D3 chose the arrangement, and but for magnetic metals and some other magnets set the film's thinning and inner displacements and each slab's far face, which DFT holds as they are. r²SCAN+rVV10 in our DFT code (PAW, 480 eV, dipole correction) relaxed up to 6 Å on each side of the interface, and the same atoms of each slab alone, for up to three pairs of endings. The values are those of the pair with the highest work of separation less the cost of its two cuts, which is the potential's less what the bare slabs gain in DFT. That pair's bare substrate is then looked up in a table, made once beforehand, of the slabs that this library's calculations relaxed for the same cut of that face. The lowest in the same cell and on the same k-mesh is taken, unless one on another mesh, or in a smaller cell that tiles this one, is clearly lower. Any with more paired anions is passed over. The table's slab is run as it stands, in this cell and on this k-mesh, and here it's 0.24 J/m² lower than the search's own. So the work of separation, the substrate's bare levels and the dipole are that slab's. The bare film is the search's own, and may not be its lowest. The field that carries the joined cell's band edges to the interface is still fitted with the search's own slab. Band edges are those of the unstrained bulk crystals in HSE06, plus any spin–orbit shift, lined up by the atoms' potentials in each slab's middle, and followed to the interface along any field there. The spin–orbit shifts of SrBi₂Ta₂O₉ are HSE06's own, on that build. They're how far the whole zone's edges move, against the mean potential, when the coupling is turned on.", "check_against_measurements": {"summary": "The barriers were compared with published measurements on 249 pairs, whatever face was measured and with a pair's two barriers related by its measured gap, and were 0.45 eV off for electrons and 0.53 for holes (root mean square), with the largest misses on wide gaps. Their differences between two substrates under one metal beat predicting none, though for electrons only narrowly without the gaps of over 5 eV, but those between two metals on one substrate didn't: they were 0.44 eV off against 0.38, though 70% of those measured at 0.2 eV or more had the right sign. The works were compared with those of 62 pairs, mostly from liquid drops on ceramics or glass and then raised by 28% (the median by which the solid metals' calculated surface energies exceed their liquids' measured surface tensions), and were 0.76 J/m² too high on average, most of all on nitrides, SiC and diamond, and their differences were worse than predicting none (1.04 against 0.54 J/m²). The dipole is unchecked. Where two metals' barriers were calculated to differ by 0.65 eV or more, the measured difference was typically a third of that, so a ranking of metals is the calculation's, and may not hold in real contacts. The 25 electron barriers that were calculated at 0.6 eV or less, with 1.5 eV or more for holes, were 0.5 eV too low on average. About a fifth of the library was added after this comparison: most of its magnets, ordered alloys and semimetals, every crystal of over 24 atoms, and those with Pr, Nd or a noble gas. Eleven electron barriers with those metals, seven of them Cr's, were then 0.77 eV off, or 0.43 without Cr on BN, which was 2.2 eV too low. Three more were stopped unfinished.", "properties": {"electron barrier": {"bar": "missed, with an error in a change of substrate of 0.63 eV, against a bar of 0.40 and 1.31 for predicting no change", "least_change_taken_as_resolved": "0.65 eV"}, "hole barrier": {"bar": "missed, with an error in a change of substrate of 0.80 eV, against a bar of 0.40 and 1.71 for predicting no change", "least_change_taken_as_resolved": "0.8 eV"}}, "failed": {"a barrier's change between two metals on one substrate": "an error of 0.44 eV, against a bar of 0.40 and 0.38 for predicting no change", "work of separation": "an error in a change of 1.04 J/m², against a bar of 0.45 and 0.54 for predicting no change"}}, "known_limit": "Against measurements of liquid metals on crystals with a gap, this method's works of separation did worse than predicting no change. They are those of ideal, clean faces, and can be many times the measured ones, above all on diamond, SiC and nitrides. Our DFT code often warns that a k-mesh, which is shifted off Γ, lacks the crystal's symmetry. For 107 bulk crystals with that warning, the HSE06 gaps were within 0.1 eV of VASP's. Its effect on the slabs is untested.", "warnings": ["Only those faces of SrBi₂Ta₂O₉ that have small cells were tried, so it may have one of lower energy.", "Nothing tests how far the two crystals would react in time, or whether this interface could be grown. Other faces, endings or oxygen contents can give very different values."], "caution": "Some of these results are doubtful; see the notes after them.", "substrate": {"formula": "SrBi2Ta2O9", "space_group": "Cmc2_1", "lattice_lengths_A": [24.755, 5.533, 5.518], "face": "(100)", "cells_in_the_ending": 1, "outer_planes_before_relaxing": "O₂, Bi₂ at 1.3 Å, O₂ at 2.3 Å (the cut goes through a plane of O₄, and leaves it partly filled, with O₂)", "on_the_relaxed_bare_face": "each element's outermost atom lies at a depth of 0.0 Å for Bi, 0.6 Å for O, 4.9 Å for Ta and 7.1 Å for Sr", "hse06_gap_eV": 3.74, "r2scan_rvv10_gap_without_spin_orbit_coupling_eV": 2.9, "spin_orbit_coupling_included": true, "bare_ionisation_energy_eV": 5.98, "bare_electron_affinity_eV": 2.24}, "film": {"formula": "NiSi2", "space_group": "Fm-3m", "lattice_lengths_A": [5.375, 5.375, 5.375], "face": "(110)", "cells_in_the_ending": 1, "outer_planes_before_relaxing": "NiSi₂, NiSi₂ at 1.9 Å", "on_the_relaxed_bare_face": "each element's outermost atom lies at a depth of 0.0 Å for Si and 0.1 Å for Ni", "note": "The lattice lengths are the unstrained crystal's, and the bare levels the strained film's.", "bare_work_function_eV": 4.68}, "fit": "3 cells of NiSi₂(110) on 2 of SrBi₂Ta₂O₉(100), with [001] along [001], in 61.1 Å² and 175 atoms; the film is strained by +2.7% and −2.9% in the plane and +0.1% along its normal", "values": {"electron_barrier_eV": 0.64, "hole_barrier_eV": 3.1, "work_of_separation_J_per_m2": 1.61, "shortest_distance_across_A": 1.65, "interface_dipole_eV": 1.8}, "standard_errors": {}, "definitions": {"electron_barrier_eV": "The substrate's conduction edge less the Fermi level.", "hole_barrier_eV": "The Fermi level less the substrate's valence edge.", "work_of_separation_J_per_m2": "The energy to part the interface into two relaxed slabs, with the film still strained.", "shortest_distance_across_A": "The shortest distance between an atom of the substrate and one of the film.", "interface_dipole_eV": "How far joining raises the film's levels against the substrate's, from where a common vacuum level puts them."}, "search": ["the learned potential PET-MAD, with D3's dispersion, relaxed 32 placings, and has a work of separation of 1.74 J/m² for this one, against its own bare slabs", "SrBi₂Ta₂O₉ ends, before relaxing and in one cell of its face, in O₂, Bi₂ at 1.3 Å, O₂ at 2.3 Å (the cut goes through a plane of O₄, and leaves it partly filled, with O₂)", "NiSi₂ ends, before relaxing and in one cell of its face, in NiSi₂, NiSi₂ at 1.9 Å"], "other_endings": [], "bonding": "shortest distance across 1.65 Å (Si–O, the film's atom first); contacts within 1.17 times their covalent radii and 0.7 Å of both atoms' shortest: Si–O 6.6 per nm² at 1.65–1.66 Å, Ni–Bi 4.9 per nm² at 2.55–2.95 Å, Si–Bi 3.3 per nm² at 2.67–2.69 Å", "structure": {"cell_A": [[5.518, 0.0, 0.0], [0.0, 11.066, 0.0], [0.0, 0.0, 51.2]], "symbols": "O O Bi Bi O O Ta Ta O O O O Sr Sr O O O O O O Ta Ta O O Bi Bi O O O O Bi Bi O O Ta Ta O O O O Sr Sr O O O O Ta Ta O O O O Bi Bi O O O O Bi Bi O O Ta Ta O O O O Sr Sr O O O O O O Ta Ta O O Bi Bi O O O O Bi Bi O O Ta Ta O O O O Sr Sr O O O O Ta Ta O O O O Bi Bi O O Ni Si Si Ni Si Si Ni Si Si Ni Si Si Ni Si Si Ni Si Si Ni Si Si Ni Si Si Ni Si Si Ni Si Si Ni Si Si Ni Si Si Ni Si Si Ni Si Si Ni Si Si Ni Si Si Ni Si Si Ni Si Si Ni Si Si Ni Si Si Ni Si Si", "substrate_atoms": 112, "positions_from_the_learned_potential_A": [[1.39, 0.34, 6.6], [4.15, 5.21, 6.6], [5.3, 0.95, 7.71], [2.54, 4.6, 7.7], [2.87, 0.78, 9.01], [0.11, 4.76, 9.01], [2.83, 1.35, 10.81], [0.07, 4.18, 10.81], [4.29, 2.71, 10.75], [1.53, 2.82, 10.76], [1.44, 0.04, 11.27], [4.2, 5.49, 11.27], [2.79, 4.14, 12.89], [0.03, 1.39, 12.89], [0.13, 3.92, 12.89], [2.89, 1.61, 12.89], [4.17, 5.45, 14.6], [1.41, 0.08, 14.6], [1.6, 2.88, 14.99], [4.36, 2.65, 14.99], [0.07, 4.16, 14.99], [2.83, 1.37, 14.99], [0.15, 4.5, 16.84], [2.91, 1.03, 16.84], [2.55, 4.32, 17.83], [5.3, 1.22, 17.83], [1.3, 2.82, 19.04], [4.06, 2.71, 19.04], [4.06, 5.48, 19.11], [1.3, 0.05, 19.11], [5.3, 3.98, 20.32], [2.55, 1.55, 20.32], [2.91, 3.8, 21.32], [0.15, 1.73, 21.32], [2.83, 4.14, 23.16], [0.07, 1.39, 23.16], [4.36, 5.42, 23.16], [1.6, 0.12, 23.16], [1.41, 2.85, 23.55], [4.17, 2.68, 23.55], [2.79, 1.37, 25.27], [0.03, 4.16, 25.27], [0.13, 1.16, 25.27], [2.89, 4.38, 25.27], [4.17, 2.72, 27.01], [1.45, 2.81, 26.93], [0.05, 1.41, 27.31], [2.81, 4.17, 27.38], [1.56, 0.08, 27.27], [4.3, 5.47, 27.44], [0.31, 1.62, 29.16], [2.71, 3.69, 29.24], [2.45, 1.57, 29.71], [5.31, 4.72, 31.06], [3.86, 1.05, 31.51], [1.35, 1.06, 31.53], [1.39, 5.88, 6.6], [4.15, 10.75, 6.6], [5.3, 6.48, 7.71], [2.54, 10.13, 7.7], [2.87, 6.31, 9.01], [0.11, 10.29, 9.01], [2.83, 6.89, 10.81], [0.07, 9.71, 10.81], [4.29, 8.24, 10.75], [1.53, 8.35, 10.76], [1.44, 5.57, 11.27], [4.2, 11.02, 11.27], [2.79, 9.67, 12.89], [0.03, 6.92, 12.89], [0.13, 9.46, 12.89], [2.89, 7.14, 12.89], [4.17, 10.98, 14.6], [1.41, 5.62, 14.6], [1.6, 8.42, 14.99], [4.36, 8.18, 14.99], [0.07, 9.69, 14.99], [2.83, 6.91, 14.99], [0.15, 10.03, 16.84], [2.91, 6.57, 16.84], [2.55, 9.85, 17.83], [5.3, 6.75, 17.83], [1.3, 8.35, 19.04], [4.06, 8.25, 19.04], [4.06, 11.01, 19.11], [1.3, 5.59, 19.11], [5.3, 9.52, 20.32], [2.55, 7.08, 20.32], [2.91, 9.33, 21.32], [0.15, 7.27, 21.32], [2.83, 9.67, 23.16], [0.07, 6.93, 23.16], [4.36, 10.95, 23.16], [1.6, 5.65, 23.16], [1.41, 8.38, 23.55], [4.17, 8.22, 23.55], [2.79, 6.91, 25.27], [0.03, 9.69, 25.27], [0.13, 6.69, 25.27], [2.89, 9.91, 25.27], [4.18, 8.24, 27.02], [1.44, 8.35, 26.9], [0.08, 6.95, 27.38], [2.81, 9.69, 27.3], [1.55, 5.6, 27.32], [4.3, 11.0, 27.36], [0.38, 7.31, 29.18], [2.68, 9.39, 29.2], [2.41, 7.52, 30.14], [5.23, 10.36, 30.95], [3.82, 8.61, 31.6], [1.28, 8.55, 31.59], [5.35, 10.36, 44.49], [1.33, 1.14, 44.6], [3.85, 1.14, 44.6], [2.59, 1.14, 42.55], [3.98, 10.36, 42.7], [1.19, 10.36, 42.7], [5.35, 10.35, 40.76], [1.22, 1.13, 40.75], [3.96, 1.13, 40.75], [2.59, 1.13, 38.88], [3.99, 10.35, 38.88], [1.19, 10.35, 38.88], [5.35, 10.36, 37.01], [1.26, 1.14, 36.94], [3.93, 1.14, 36.94], [2.6, 1.19, 34.96], [3.91, 10.36, 35.13], [1.28, 10.37, 35.14], [5.36, 10.38, 33.52], [1.08, 1.21, 33.15], [4.12, 1.21, 33.14], [5.35, 2.99, 44.49], [1.33, 4.83, 44.6], [3.85, 4.83, 44.6], [2.59, 4.82, 42.55], [3.98, 2.98, 42.7], [1.19, 2.98, 42.7], [5.35, 2.98, 40.76], [1.22, 4.82, 40.75], [3.96, 4.82, 40.75], [2.59, 4.82, 38.88], [3.99, 2.98, 38.88], [1.19, 2.98, 38.88], [5.35, 2.95, 37.02], [1.18, 4.82, 37.04], [4.0, 4.82, 37.04], [2.58, 4.81, 35.29], [3.99, 3.01, 35.11], [1.19, 3.01, 35.11], [5.35, 3.15, 33.36], [1.41, 4.83, 33.2], [3.75, 4.83, 33.21], [5.35, 6.68, 44.49], [1.33, 8.52, 44.6], [3.85, 8.52, 44.6], [2.59, 8.51, 42.55], [3.98, 6.67, 42.7], [1.19, 6.67, 42.7], [5.35, 6.67, 40.76], [1.22, 8.51, 40.75], [3.96, 8.51, 40.75], [2.59, 8.51, 38.88], [3.99, 6.66, 38.88], [1.19, 6.66, 38.88], [5.35, 6.68, 37.01], [1.25, 8.51, 36.95], [3.93, 8.51, 36.95], [2.59, 8.46, 34.99], [3.97, 6.63, 35.12], [1.2, 6.63, 35.11], [5.33, 6.5, 33.38], [1.05, 8.47, 33.23], [4.11, 8.47, 33.21]], "relaxed_positions_A": [[1.39, 0.34, 6.6], [4.15, 5.21, 6.6], [5.3, 0.95, 7.71], [2.54, 4.6, 7.7], [2.87, 0.78, 9.01], [0.11, 4.76, 9.01], [2.83, 1.35, 10.81], [0.07, 4.18, 10.81], [4.29, 2.71, 10.75], [1.53, 2.82, 10.76], [1.44, 0.04, 11.27], [4.2, 5.49, 11.27], [2.79, 4.14, 12.89], [0.03, 1.39, 12.89], [0.13, 3.92, 12.89], [2.89, 1.61, 12.89], [4.17, 5.45, 14.6], [1.41, 0.08, 14.6], [1.6, 2.88, 14.99], [4.36, 2.65, 14.99], [0.07, 4.16, 14.99], [2.83, 1.37, 14.99], [0.15, 4.5, 16.84], [2.91, 1.03, 16.84], [2.55, 4.32, 17.83], [5.3, 1.22, 17.83], [1.3, 2.82, 19.04], [4.06, 2.71, 19.04], [4.06, 5.48, 19.11], [1.3, 0.05, 19.11], [5.3, 3.98, 20.32], [2.55, 1.55, 20.32], [2.91, 3.8, 21.32], [0.15, 1.73, 21.32], [2.83, 4.14, 23.16], [0.07, 1.39, 23.16], [4.36, 5.42, 23.16], [1.6, 0.12, 23.16], [1.41, 2.85, 23.55], [4.17, 2.68, 23.55], [2.79, 1.37, 25.27], [0.03, 4.16, 25.27], [0.13, 1.16, 25.27], [2.89, 4.38, 25.27], [4.17, 2.72, 27.0], [1.44, 2.82, 26.92], [0.05, 1.42, 27.33], [2.81, 4.16, 27.4], [1.58, 0.1, 27.29], [4.3, 5.47, 27.43], [0.32, 1.68, 29.16], [2.71, 3.68, 29.24], [2.47, 1.56, 29.76], [5.33, 4.63, 31.09], [3.88, 1.09, 31.51], [1.34, 1.03, 31.53], [1.39, 5.88, 6.6], [4.15, 10.75, 6.6], [5.3, 6.48, 7.71], [2.54, 10.13, 7.7], [2.87, 6.31, 9.01], [0.11, 10.29, 9.01], [2.83, 6.89, 10.81], [0.07, 9.71, 10.81], [4.29, 8.24, 10.75], [1.53, 8.35, 10.76], [1.44, 5.57, 11.27], [4.2, 11.02, 11.27], [2.79, 9.67, 12.89], [0.03, 6.92, 12.89], [0.13, 9.46, 12.89], [2.89, 7.14, 12.89], [4.17, 10.98, 14.6], [1.41, 5.62, 14.6], [1.6, 8.42, 14.99], [4.36, 8.18, 14.99], [0.07, 9.69, 14.99], [2.83, 6.91, 14.99], [0.15, 10.03, 16.84], [2.91, 6.57, 16.84], [2.55, 9.85, 17.83], [5.3, 6.75, 17.83], [1.3, 8.35, 19.04], [4.06, 8.25, 19.04], [4.06, 11.01, 19.11], [1.3, 5.59, 19.11], [5.3, 9.52, 20.32], [2.55, 7.08, 20.32], [2.91, 9.33, 21.32], [0.15, 7.27, 21.32], [2.83, 9.67, 23.16], [0.07, 6.93, 23.16], [4.36, 10.95, 23.16], [1.6, 5.65, 23.16], [1.41, 8.38, 23.55], [4.17, 8.22, 23.55], [2.79, 6.91, 25.27], [0.03, 9.69, 25.27], [0.13, 6.69, 25.27], [2.89, 9.91, 25.27], [4.18, 8.25, 27.01], [1.44, 8.36, 26.9], [0.08, 6.95, 27.39], [2.81, 9.68, 27.31], [1.56, 5.62, 27.33], [4.3, 11.0, 27.37], [0.36, 7.32, 29.19], [2.69, 9.35, 29.2], [2.42, 7.49, 30.15], [5.23, 10.3, 30.97], [3.83, 8.52, 31.59], [1.28, 8.52, 31.58], [5.35, 10.35, 44.5], [1.33, 1.13, 44.61], [3.85, 1.13, 44.61], [2.59, 1.13, 42.56], [3.99, 10.35, 42.72], [1.19, 10.35, 42.72], [5.35, 10.34, 40.77], [1.22, 1.12, 40.77], [3.97, 1.12, 40.77], [2.59, 1.12, 38.89], [4.0, 10.34, 38.89], [1.19, 10.34, 38.89], [5.35, 10.34, 37.03], [1.25, 1.12, 36.95], [3.94, 1.12, 36.95], [2.6, 1.18, 34.97], [3.9, 10.34, 35.13], [1.29, 10.35, 35.13], [5.35, 10.34, 33.52], [1.09, 1.16, 33.16], [4.12, 1.17, 33.15], [5.35, 2.98, 44.5], [1.33, 4.82, 44.61], [3.85, 4.82, 44.61], [2.59, 4.81, 42.56], [3.99, 2.97, 42.72], [1.19, 2.97, 42.72], [5.35, 2.97, 40.77], [1.22, 4.81, 40.77], [3.97, 4.81, 40.77], [2.59, 4.81, 38.89], [4.0, 2.97, 38.89], [1.19, 2.97, 38.89], [5.35, 2.94, 37.05], [1.17, 4.81, 37.06], [4.01, 4.8, 37.06], [2.59, 4.8, 35.31], [3.99, 3.0, 35.14], [1.2, 3.0, 35.14], [5.36, 3.11, 33.4], [1.41, 4.81, 33.25], [3.78, 4.8, 33.26], [5.35, 6.67, 44.5], [1.33, 8.51, 44.61], [3.85, 8.51, 44.61], [2.59, 8.5, 42.56], [3.99, 6.66, 42.72], [1.19, 6.66, 42.72], [5.35, 6.66, 40.77], [1.22, 8.5, 40.77], [3.97, 8.5, 40.77], [2.59, 8.5, 38.89], [4.0, 6.65, 38.89], [1.19, 6.65, 38.89], [5.35, 6.67, 37.04], [1.24, 8.5, 36.96], [3.94, 8.5, 36.96], [2.59, 8.43, 34.99], [3.98, 6.6, 35.13], [1.2, 6.6, 35.13], [5.35, 6.47, 33.39], [1.06, 8.45, 33.23], [4.11, 8.45, 33.22]], "largest_force_eV_per_A": 0.029}, "notes_on_the_results": {"warnings": ["SrBi₂Ta₂O₉'s bare levels, and so the dipole, are those of its partly filled plane, and may be far from a real surface's. So may the line-up, where the crystals hardly bond.", "The joined cell has rearranged, moving an atom of O in SrBi₂Ta₂O₉ by 1.8 Å, and another search could end elsewhere.", "The crystals have begun to react or mix, and the values include that. These atoms have lost at least half of their shortest bonds to their own crystal, and are bonded to the other: 1 Bi of SrBi₂Ta₂O₉ (from O to Si).", "Alone, the slab of SrBi₂Ta₂O₉ has rearranged, moving an atom of Bi by 2.8 Å. Its bare levels are that slab's, and the work is measured against it.", "The method joins the film to the table's slab again only where under 0.5 J/m² of work is left, so this joined cell is the search's own, and may not be the lowest. A lower one would have a higher work, and could have another line-up and dipole.", "The comparison with measurements had each search's own bare slabs and joined cell, so it doesn't test a work that is found this way.", "The comparison with measurements had no search of the whole zone, and took every spin–orbit shift from r²SCAN, so it doesn't test how the edges of SrBi₂Ta₂O₉ are found here."]}, "run_times": ["structure search with the learned potential PET-MAD and D3 (175 atoms): 598 s on 16 vCPUs (AMD EPYC).", "r²SCAN+rVV10 potentials and edges of a bulk crystal in our DFT code (28 atoms): 16 s on 16 vCPUs (AMD EPYC).", "HSE06 band edges of a bulk crystal in our DFT code (28 atoms): 33 s on 60 vCPUs (AMD EPYC).", "r²SCAN+rVV10 relaxation of a slab in our DFT code, 3 runs (63 to 175 atoms): 91 to 874 s each on 16 vCPUs (AMD EPYC, Intel Xeon).", "r²SCAN+rVV10 single point of a slab in our DFT code (175 atoms): 271 s on 60 vCPUs (Intel Xeon).", "r²SCAN+rVV10 single point of a slab in our DFT code, 2 runs (63 to 112 atoms): 62 to 259 s each on 16 vCPUs (AMD EPYC).", "r²SCAN+rVV10 single point of the table's slab in our DFT code (112 atoms): 247 s on 16 vCPUs (Intel Xeon).", "HSE06 band edges of SrBi₂Ta₂O₉, at listed points and over the zone, in our DFT code (28 atoms): 77 s on 16 vCPUs (AMD EPYC).", "HSE06 band edges of SrBi₂Ta₂O₉ over the zone, without and with spin–orbit coupling, each started from r²SCAN, in our DFT code (28 atoms): 733 s on 16 vCPUs (Intel Xeon)."]}